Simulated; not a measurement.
{"formula": "Ba2Bi2Si4O13", "space_group": "C2/c", "property": "band gap", "method": {"name": "HSE06, without phonons or spin–orbit coupling, but for the values that name the coupling", "program": "dft", "known_error": "In our tests on 56 compounds of Tl, Pb or Bi, HSE06 without spin–orbit coupling missed the measured gap by 0.5 eV on average, and was usually too wide."}, "notes": ["HSE06's band edges were sought on its k-mesh, at points where the ground state's bands lie at or near their edges, and where its own levels pointed to a narrower gap. So a place that symmetry doesn't fix is usually taken from those bands, and is only rough.", "The change that spin–orbit coupling makes to the gap is from HSE06 made self-consistent with it.", "HSE06's band edges weren't searched for again with the coupling, so its gap with that may really be narrower.", "In our tests on 16 gaps under 4 eV, HSE06 with the coupling was 0.2 eV narrower than measured on average, and it can be 1 eV narrower in an ionic crystal.", "Coordinates of k are in the reciprocal axes of the conventional cell."], "caution": "The crystal's structure or ground state is in some doubt; see the notes after the results.", "values": {"band_gap_eV": 5.23, "gap_type": "indirect", "valence_top_at": "near k = (0.62, 0.29, −0.45)", "conduction_bottom_at": "zone-boundary point k = (1, 0, 0)", "least_direct_gap_eV": 5.33, "least_direct_gap_at": "near k = (0.75, 0.16, 0.24)", "band_gap_with_spin_orbit_eV": 4.7, "least_direct_gap_with_spin_orbit_eV": 4.77}, "structure": {"cell": {"a": 13.244, "b": 5.481, "c": 17.111, "beta": 102.69}, "sites": [["Ba", "8f", 0.1763, 0.0057, 0.3273], ["Bi", "8f", 0.1205, 0.0425, 0.0777], ["Si", "8f", 0.061, 0.4435, 0.6793], ["Si", "8f", 0.1318, 0.4673, 0.4516], ["O", "4e", 0, 0.6308, 0.25], ["O", "8f", 0.0248, 0.391, 0.9044], ["O", "8f", 0.1052, 0.2819, 0.1897], ["O", "8f", 0.1083, 0.1783, 0.4555], ["O", "8f", 0.152, 0.2449, 0.6844], ["O", "8f", 0.1694, 0.4073, 0.0381], ["O", "8f", 0.2124, 0.4946, 0.8915]], "relaxed_in": "r²SCAN", "starting_structure": "a guess, made by putting other elements into another crystal's structure, and relaxing or resizing it with learned potentials"}, "ground_state": {"method": "r²SCAN", "program": "dft", "energy_above_hull_meV_per_atom": 0, "band_gap_eV": 4.47, "band_gap_with_spin_orbit_eV": 3.93, "magnetic_order": "none"}, "notes_on_the_results": {"notes": ["The remaining notes are on the crystal's structure and ground state.", "The ground state's band edges weren't searched for again with spin–orbit coupling, so its gap with that may be too wide."]}, "run_times": {"this_property": ["HSE06 single point with band energies, 2 runs (42 atoms): 36 s (9 k-points, bands at 3 k-points) and 53 s (12 k-points, bands at 5 k-points) on 16 vCPUs (AMD EPYC).", "HSE06+SOC single point with band energies (42 atoms, 9 k-points, bands at 3 k-points): 2.6 min on 32 vCPUs (AMD EPYC).", "Together these used 1.8 vCPU-hours."]}}